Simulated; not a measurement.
{"formula": "Fr3BrF2", "space_group": "Immm", "property": "orbital make-up of the electronic states", "method": {"name": "r²SCAN+rVV10, with Löwdin's projections of the states", "program": "our DFT code", "known_error": "In our tests on 61 crystals, our DFT code and VASP agreed within 0.05 eV on a centre and 1 point on a share nine times in ten, but another choice of orbitals often changes a share by 10 to 60% of itself, and typically moves a centre by 0.1 eV, or by 0.3 for an early metal's d and 0.7 for a metal's p."}, "notes": ["Our DFT code projects the states on free atoms' orbitals, made orthogonal by Löwdin's method, and our own script averages over energy, so counts and shares are approximate.", "A shell's centre is the mean energy of the middle 80% of its filled states, over all its element's atoms, and its marks are the means around their 10% and 90% points. Its count includes its share of the bonds, so a formally empty shell has one too.", "What a shell has below the lowest energy that is counted, as in the 2s bands of N, O and F, is left out, so its count can be short.", "Energies are from the valence-band top, and states are counted down to −12 eV. A shell may have gaps between its marks, so its centre is a mean and needn't be a level. Weight in a distant band can pull a mark far out, and the centre too.", "The shares of the highest filled and the lowest empty state are means over any states that are degenerate with them. Those within 0.3 eV can differ, since a flatter band nearby can outweigh that state.", "These states are calculated without spin–orbit coupling, which would split Br 4p.", "The remaining notes are on the crystal's structure and ground state.", "Nearly all the compounds of Fr from which the hull is built are copies of like elements' compounds, so a missing competing phase is likelier than usual.", "The gap of a halide in r²SCAN+rVV10 is typically 25 to 35% too narrow, by our tests.", "With spin–orbit coupling a gap in r²SCAN+rVV10 is usually too narrow, so it needn't be nearer the real one than the gap without."], "caution": "Some of these results are doubtful; see the notes after them.", "values": {"filled_shells": {"Br 4p": {"electrons_per_atom": 5.8, "centre_eV": -0.28, "lower_mark_eV": -0.7, "upper_mark_eV": -0.1}, "F 2p": {"electrons_per_atom": 5.8, "centre_eV": -0.89, "lower_mark_eV": -2.0, "upper_mark_eV": -0.5}}, "shares_within_0.3_eV_of_the_valence_band_top_percent": {"Br 4p": 84, "F 2p": 9, "the rest": 7}, "shares_within_0.3_eV_of_the_conduction_band_bottom_percent": {"Br 4p": 1, "the rest": 99}, "shares_of_the_highest_filled_state_percent": {"Br 4p": 91, "F 2p": 5, "the rest": 4}, "shares_of_the_lowest_empty_state_percent": {"the rest": 100}}, "structure": {"cell": {"a": 4.673, "b": 6.02, "c": 15.469}, "sites": [["Fr", "2a", 0, 0, 0], ["Fr", "4j", 0.5, 0, 0.3045], ["Br", "2c", 0.5, 0.5, 0], ["F", "4i", 0, 0, 0.1889]], "relaxed_in": "r²SCAN+rVV10", "starting_structure": "a guess, made by putting other elements into another crystal's structure, with its cell estimated from like compounds, by learned potentials and a fit to DFT's volumes"}, "ground_state": {"method": "r²SCAN+rVV10", "program": "our DFT code", "energy_above_hull_meV_per_atom": 39, "magnetic_order": "none"}, "notes_on_the_results": {"notes": ["The rest of the states lies in shells that aren't named, such as most elements' outer s, or in no orbital, as between the atoms. At the conduction-band bottom it is so large that the named shells are a poor description. Most metals' empty p shells aren't projected on, so their neighbours' counts and shares take in part of that weight."]}, "run_times": {"this_property": ["Our DFT code, r²SCAN+rVV10 single point with density of states (6 atoms, 6×6×6 k-mesh, 13×13×13 k-mesh for the density of states): 2.3 min on 16 vCPUs (Intel Xeon)."]}}